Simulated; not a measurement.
{"capacitor": "A film of polar (Pca2₁) Hf₀.₅Zr₀.₅O₂ (001), 8 cation planes thick, at the polar bulk's lattice, between Ti-ended TiN(111) electrodes, polarised upwards, with one added H atom in the top electrode", "model": "It's a periodic stack at 0 K, which starts as one domain with abrupt, coherent interfaces, though the search may move their outermost anions. One slab of the electrode joins the film's top to the next image's bottom, which shorts the capacitor. The cell's area is 79.2 Å², each plane has 6 of the film's cations, and the electrodes are strained onto it. The alloy is one ordered arrangement, with the same composition in every layer, so its gap can differ from a random alloy's. Unless a change is named, the film starts stoichiometric, with each face ending in half of a plane of O, one for each outermost cation. Polarisation is counted from the cubic fluorite's, with every O kept between its two planes of cations.", "method": "Plane-wave PAW DFT in VASP 6.6.1 at 520 eV, with 2 irreducible k-points, Gaussian smearing of 0.15 eV and no spin. For each face the learned potential PET-MAD proposed structures, from a basin-hopping search of the registry and the outermost atoms' places, at one orientation of the electrode. Where it found several low ones, they were ranked by three DFT steps each, in a film of 6 cation planes whose middle was held as in the bulk. The whole stack's atoms and its third cell vector were then relaxed in r²SCAN+rVV10, with PET-MAD proposing the steps. Every other method is a single point on that structure. In that relaxed stack PET-MAD tried 24 places for the atom. After three DFT steps its best starts had 0.00 eV and 0.21 eV over the one that was relaxed in r²SCAN+rVV10, as a neutral cell. The defect repeats every 79 Å² (1.3×10¹⁴ cm⁻²), with its nearest image 5.2 Å away. A defect can trade electrons with the electrodes, and a charged one is then a sheet of charge, which can cost more than a dilute one would. The H comes from H₂ at 0 K, with no zero-point energy or correction of the molecule's binding. Where atoms took each other's sites, the defect is given where it ended. The bands' shifts are those of the electrostatic potential at the cations. A barrier is the distance from the Fermi level to the film's band edge, extrapolated to its outermost cations along the straight line of the electrostatic potential at its middle's atoms, whose slope is the field. In a polar (001) fluorite that line is fitted with a tail from each face, which falls to 31% a plane, so its field is the one that the middle would have without the faces' distortions. r²SCAN+rVV10's edges are those of a crystal that repeats the film's middle, on a Γ-centred mesh and without spin–orbit coupling. A layer's offset is null where it lacks a fifth or more of the bulk's anions.", "known_errors": "These energies have no measured values to be checked against. Faces of nearly the same energy can have very different barriers, and the search can miss a lower one. Between HfO₂, Hf₀.₅Zr₀.₅O₂ and ZrO₂ on one electrode, beyond the usual shift between those films, 30% of the barriers differed by over 0.25 eV (14% of their mean), and the worst by 2.5 eV, which can reverse the change on switching. So such a difference may come from the face that was found, and not from the film or electrode.", "numerical_checks": "The relaxation took 10 DFT points, and left a largest force of 0.043 eV/Å. A single point with spin ended with moments of up to 0.28 µB, on Ti, and an energy 0.083 eV a cell lower.", "the_film's_bulk": {"lattice": "stress-free", "atoms_in_its_cell": 12, "that_cell's_r²SCAN+rVV10_edges_A": [5.245, 5.035, 5.057], "angles_deg": [90.0, 90.0, 90.0], "gaps_eV": {"r²SCAN+rVV10": 4.59, "PBEsol": 4.03, "LDA": 3.97, "RPBE": 4.14, "TASK": 5.33, "HSE06": 5.75}, "the_polar_phase's_r²SCAN+rVV10_polarisation_across_the_film_uC_per_cm2": 54.7, "its_PBEsol_optical_permittivity": 5.22}, "the_electrodes": {"crystal": "rock-salt TiN", "face": "Ti-ended TiN(111)", "r²SCAN+rVV10_bulk_a_b_c_A": [4.222, 4.222, 4.222], "principal_strains_to_fit_the_film_percent": [1.4, 1.2], "atomic_planes": 7, "atoms_in_its_first_plane": {"Ti": 10}}, "energy_to_make_it_eV": {"r²SCAN+rVV10": 2.04, "PBEsol": 1.9, "LDA": 1.75, "RPBE": 2.17, "the_methods_agree_in_sign": "yes", "PBEsol_on_a_finer_k-mesh": 1.91, "r²SCAN+rVV10_with_spin": 2.06}, "without_the_defect": {"outcome": "It stays polar, with 90% of the bulk's polarisation across its middle, though at a face it became distorted.", "r²SCAN+rVV10_barriers_at_the_bottom_and_top_eV": {"for_electrons": [0.93, 0.39], "for_holes": [3.65, 4.19]}, "r²SCAN+rVV10_upward_field_MV_per_cm": -3.1}, "r²SCAN+rVV10_surroundings": {"the_moved_or_added_atom": {"height_above_the_bottom_cation_plane_A": 22.7, "its_nearest_atoms_A": "Ti 1.74; Ti 1.75; Ti 1.75; N 1.90; N 2.04; N 2.05; N 2.07; Ti 2.18", "Bader_charge_e": -0.4, "depth_past_the_electrode's_first_plane_of_metal_A": 2.62}, "electrons_that_the_electrode's_own_atoms_gain_at_the_bottom_and_top_by_Bader": [-0.13, -0.3], "cation_planes_from_the_bottom": {"height_A": [0.0, 2.49, 5.03, 7.56, 10.09, 12.63, 15.14, 17.44], "cations'_offset_above_their_layer's_anions_A": [null, 0.25, 0.26, 0.26, 0.26, 0.26, 0.18, null], "that_offset_in_the_bulk_A": [0.29, 0.29, 0.29, 0.29, 0.29, 0.29, 0.29, 0.29], "states_at_the_Fermi_level_per_eV_and_cation": [0.24, 0.013, 0.0019, 0.00034, 0.0013, 0.016, 0.06, 0.3], "cations'_mean_Bader_charge_e": [2.19, 2.67, 2.67, 2.67, 2.67, 2.63, 2.54, 1.96], "that_offset_without_the_defect_A": [null, 0.25, 0.26, 0.26, 0.26, 0.26, 0.18, null], "the_defect's_shift_of_the_bands_against_the_Fermi_level_eV": [0.0, -0.01, -0.01, -0.02, -0.02, -0.02, -0.02, -0.01]}}, "r²SCAN+rVV10_structure": {"formula": "O96Hf24Zr24Ti40N30H1", "cell_A": [[5.245, 0.0, 0.0], [0.005, 15.105, 0.0], [0.878, -7.67, 29.96]], "only_these_atoms_are_printed": "those within 4.5 Å of the defect", "atoms_x_y_z_A": "Ti 4.26 4.36 19.99; Ti 1.60 5.89 19.99; Ti 1.56 8.99 20.06; Ti 4.26 10.41 20.06; Ti 4.26 7.40 20.08; N 2.46 7.44 20.80; N 5.12 5.89 21.14; N 2.52 4.38 21.17; N 5.09 8.92 21.20; N 2.51 10.42 21.23; Ti 0.75 4.38 22.34; Ti 3.37 5.90 22.34; Ti 0.79 7.40 22.37; Ti 3.35 8.89 22.39; Ti 0.73 10.43 22.42; H 2.51 7.39 22.70; N 4.25 4.39 23.58; N 1.59 5.84 23.64; N 4.33 7.41 23.65; N 4.24 10.41 23.66; N 1.59 8.98 23.68; Ti 2.50 4.39 24.82; Ti 5.10 5.89 24.83; Ti 5.14 8.92 24.88; Ti 2.49 7.41 24.89; Ti 2.51 10.43 24.91; N 3.37 5.88 26.02; N 0.72 7.41 26.07; N 3.36 8.91 26.08"}, "run_times": ["r²SCAN+rVV10 relaxation of the film's bulk crystal in VASP (12 atoms): 974 s on 32 vCPUs (AMD EPYC).", "r²SCAN+rVV10, PBEsol, LDA, RPBE, TASK band edges of the film's bulk crystal in VASP (12 atoms): 110 s on 32 vCPUs (AMD EPYC).", "HSE06 band edges of the film's bulk crystal in VASP (12 atoms): 2,856 s on 32 vCPUs (AMD EPYC).", "r²SCAN+rVV10 Berry phases and PBEsol optical permittivity of the film's bulk crystal in VASP (12 atoms): 1,084 s on 32 vCPUs (AMD EPYC).", "r²SCAN+rVV10 relaxation of an electrode's bulk crystal in VASP (8 atoms): 752 s on 16 vCPUs (AMD EPYC).", "r²SCAN+rVV10 relaxation and single points of a molecule in VASP (2 atoms): 117 s on 16 vCPUs (AMD EPYC).", "search for an interface's structure with the learned potential PET-MAD, 2 runs (142 atoms): 795 to 835 s each on 32 vCPUs (AMD EPYC).", "first relaxation of a capacitor with the learned potential PET-MAD, 8 runs (178 to 214 atoms): 18 to 47 s each on 8 vCPUs (AMD EPYC, Intel Xeon).", "r²SCAN+rVV10 relaxation of a capacitor in VASP, with steps from PET-MAD, 12 runs (178 to 215 atoms): 3,230 to 9,263 s each on 32 vCPUs (AMD EPYC, Intel Xeon).", "search for a defect's site with the learned potential PET-MAD (214 atoms): 124 s on 32 vCPUs (Intel Xeon).", "r²SCAN+rVV10 single point of a capacitor in VASP, with Bader charges by critic2, 2 runs (214 to 215 atoms): 1,517 to 2,504 s each on 32 vCPUs (AMD EPYC, Intel Xeon).", "PBEsol, LDA, RPBE single points of a capacitor in VASP, 2 runs (214 to 215 atoms): 2,857 to 3,044 s each on 32 vCPUs (Intel Xeon).", "PBEsol single point of a capacitor in VASP, 2 runs (214 to 215 atoms): 2,526 to 3,536 s each on 32 vCPUs (AMD EPYC, Intel Xeon).", "r²SCAN+rVV10 single point of a capacitor with spin in VASP, 2 runs (214 to 215 atoms): 3,189 to 5,934 s each on 32 vCPUs (AMD EPYC, Intel Xeon).", "TASK single point of a capacitor in VASP (214 atoms): 1,863 s on 32 vCPUs (AMD EPYC).", "r²SCAN+rVV10 band edges and Berry phase of a crystal that repeats the film's middle in VASP (12 atoms): 80 s on 32 vCPUs (AMD EPYC)."]}